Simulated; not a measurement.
{"formula": "Ti3VGa2", "space_group": "P-3m1", "property": "orbital make-up of the electronic states", "method": {"name": "r²SCAN, with Löwdin's projections of the states", "program": "our DFT code", "known_error": "In our tests on 61 crystals, our DFT code and VASP agreed within 0.05 eV on a centre and 1 point on a share nine times in ten, but another choice of orbitals often changes a share by 10 to 60% of itself, and typically moves a centre by 0.1 eV, or by 0.3 for an early metal's d and 0.7 for a metal's p."}, "notes": ["Our DFT code projects the states on free atoms' orbitals, made orthogonal by Löwdin's method, and our own script averages over energy, so counts and shares are approximate.", "A shell's centre is the mean energy of the middle 80% of its filled states, over all its element's atoms, and its marks are the means around their 10% and 90% points. Its count includes its share of the bonds, so a formally empty shell has one too.", "Energies are from the Fermi level, and states are counted down to −17 eV. A shell may have gaps between its marks, so its centre is a mean and needn't be a level. Weight in a distant band can pull a mark far out, and the centre too.", "Densities of states are of both spins, and are converged to about 5%, except beside narrow peaks and in dips. Those at the Fermi level are averaged over about 0.1 eV, so beside a steep edge they take in its tail.", "The rest of the states lies in shells that aren't named, such as most elements' outer s, or in no orbital, as between the atoms. Most metals' empty p shells aren't projected on, so their neighbours' counts and shares take in part of that weight.", "The remaining notes are on the crystal's structure and ground state.", "r²SCAN can give a metal moments that are too large, or that the real one lacks, and can choose the wrong order."], "caution": "The crystal's structure or ground state is in some doubt; see the notes after the results.", "values": {"filled_shells": {"Ti 3d": {"electrons_per_atom": 2.9, "centre_eV": -1.54, "lower_mark_eV": -4.2, "upper_mark_eV": -0.3}, "V 3d": {"electrons_per_atom": 3.9, "centre_eV": -1.39, "lower_mark_eV": -3.0, "upper_mark_eV": -0.4}, "Ga 4s": {"electrons_per_atom": 1.2, "centre_eV": -6.92, "lower_mark_eV": -8.3, "upper_mark_eV": -4.4}, "Ga 4p": {"electrons_per_atom": 2.7, "centre_eV": -2.54, "lower_mark_eV": -4.9, "upper_mark_eV": -1.1}}, "states_at_the_fermi_level_per_eV_per_atom": 0.74, "mean_states_per_eV_per_atom_in_ranges_from_the_fermi_level": {"−1.5 to 0 eV": 0.95, "−0.3 to 0 eV": 0.79, "0 to 0.3 eV": 0.54, "0 to 1.5 eV": 0.88}, "shares_at_the_fermi_level_percent": {"Ti 3d": 69, "V 3d": 21, "Ga 4p": 4, "Ga 4s": 1, "the rest": 6}, "states_at_the_fermi_level_per_eV_per_atom_of_its_element": {"Ti 3d": 1.01, "V 3d": 0.94, "Ga 4s": 0.013, "Ga 4p": 0.089}}, "structure": {"cell": {"a": 4.464, "c": 5.398}, "sites": [["Ti", "1a", 0, 0, 0], ["Ti", "2d", "1/3", "2/3", 0.2794], ["V", "1b", 0, 0, 0.5], ["Ga", "2d", "1/3", "2/3", 0.7683]], "relaxed_in": "r²SCAN", "starting_structure": "a guess, made by putting other elements into another crystal's structure, and relaxing or resizing it with learned potentials"}, "ground_state": {"method": "r²SCAN", "program": "our DFT code", "energy_above_hull_meV_per_atom": 0, "magnetic_order": "ferromagnetic"}, "notes_on_the_results": {"notes": ["Within 1.5 eV of the Fermi level the density of states, per eV and atom and averaged over about 0.1 eV, is highest (1.38) at −1.35 eV. It stays above half of that from −2.53 to −0.53 eV, which reaches beyond those 1.5 eV. Within 1.5 eV of the Fermi level it is lowest (0.34) at +0.40 eV.", "The remaining notes are on the crystal's structure and ground state.", "Learned potentials relaxed some other structures of this formula and put them higher, and DFT didn't calculate them, so one may still be lower."]}, "run_times": {"this_property": ["Our DFT code, r²SCAN single point with density of states (6 atoms, 567 k-points, 3,468-point k-mesh for the density of states, spin-polarised): 25 s on 16 vCPUs (AMD EPYC)."]}}